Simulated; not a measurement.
{"formula": "Fr2MnTe2", "space_group": "Ibam", "property": "Bader charges", "method": {"name": "r²SCAN+rVV10, with Bader's analysis of the density", "program": "our DFT code", "known_error": "In our tests on over 100 crystals, our DFT code's and VASP's mean charges of an element differed by 0.01 e in the median, and by about 0.3 e at most, in perchlorates, where our DFT code's match a calculation with all the electrons."}, "notes": ["A Bader charge is not an oxidation state: in a salt it's usually smaller, and in an alloy it also counts how the atoms share the space.", "Our own script averages the atoms' charges, and gives any maximum of the density on a bond between two like atoms of a non-metal or metalloid to those atoms.", "The values leave out spin–orbit coupling.", "The remaining notes are on the crystal's structure and ground state.", "Nearly all the compounds of Fr from which the hull is built are copies of like elements' compounds, so a missing competing phase is likelier than usual.", "Without a U, the gap in r²SCAN+rVV10 of a compound with moments on an open d shell can be several times too narrow.", "With spin–orbit coupling a gap in r²SCAN+rVV10 is usually too narrow, so it needn't be nearer the real one than the gap without.", "r²SCAN+rVV10 can choose the wrong magnetic order, or give one to a crystal that really has none."], "structure": {"cell": {"a": 8.026, "b": 15.49, "c": 7.142}, "sites": [["Fr", "8j", 0.1666, 0.3527, 0], ["Mn", "4a", 0, 0, 0.25], ["Te", "8j", 0.1796, 0.0983, 0]], "relaxed_in": "r²SCAN+rVV10", "starting_structure": "a guess, made by putting other elements into another crystal's structure, with its cell estimated from like compounds, by learned potentials and a fit to DFT's volumes"}, "values": {"mean_charges_e": {"Fr": 0.76, "Mn": 0.9, "Te": -1.21}, "mean_basin_volumes_Å3": {"Fr": 47.3, "Mn": 16.1, "Te": 54.3}}, "ground_state": {"method": "r²SCAN+rVV10", "program": "our DFT code", "energy_above_hull_meV_per_atom": 0, "magnetic_order": "antiferromagnetic"}, "run_times": {"this_property": ["Our DFT code, r²SCAN+rVV10 single point with Bader charges (10 atoms, 96 k-points, spin-polarised): 53 s on 16 vCPUs (Intel Xeon)."]}}